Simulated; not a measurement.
{"series": "Thermal ALD from Ir(cod)Cp and NH3", "what_changes": "the film or its face", "about": "These values are gathered from the members' own records, and the series may have further members that aren't given here. A pair of members is compared in the methods that have both. The methods disagree on it if two put it in opposite orders, each by more than any stated margin, and it's otherwise too close to tell if one is within that margin. Signs are counted likewise. A percentage is null where the mean size is within the margin. Agreement between methods doesn't show that they're right.", "quantities": [{"quantity": "the lowest temperature at which the film grows, limited or not, in K", "methods_and_checks": ["Our own mean-field simulations of thermal ALD on one face of the film, every 25 °C from 50 to 650 °C, with rate constants from plane-wave DFT: rev-vdW-DF2's structures and vibrations, and each functional's single points. Doses are 10 Pa of the precursor for 2 s and 100 Pa of each co-reactant for 10 s. optB88-vdW is close kin to rev-vdW-DF2, and RPBE has no dispersion, which can give a molecule a false barrier to landing. The model has only the film's own surface and buries free carbon only where a quantity says so, so it can miss the decomposition that ends a real window. It assumes that by-products never return, so that an uphill cycle can run, that a dose of Si or B limits itself, and that just one layer of a compound film can react in a cycle, and mixes freely. It also assumes that H and a co-reactant's own species don't crowd the precursor's, though in DFT's layers they do. Many windows rest on that, so a note gives rev-vdW-DF2's value with shared crowding where it differs. Each cycle has its own list of steps, whose choice can change a carbon-bearing precursor's growth hundreds of times, and decide whether there is any. A full layer can jam, since a step's products need their whole size in it, which can give a false lack of growth. Growth can be very sensitive to those sizes: making one residue 7% smaller cut one cycle's a hundredfold, and giving fragments that differ only in H their own sizes, in place of one, moved some onsets by over 200 K, in several functionals alike. Growth counts as the film's where it's near its composition, the precursor doesn't go on depositing with its residues, and no one foreign solid stays favoured, with over one atom a nm² of its foreign elements on the face, through all the doses (in unlimited growth, the precursor's) of the last cycle, or of most of the last ones where they swing. One usually is after some dose, so a real film may be impure. Growth doesn't count as self-limited where a longer dose of the precursor, or of a co-reactant with Al or Zn, was found to raise the deposit steeply, to several layers. All four functionals put every checked deposition from a halide, a carbonyl or RuO4 too far uphill, by about half of its enthalpy's mean size, so a lack of growth, or etching, may be false even where they agree. This model missed our pass mark against published processes (70% of each outcome right, and temperatures within 50 K, better than guessing their median and 75% in order). So did an earlier version, whose cases guided its changes. It ran at its own doses, on flat faces, and is fitted to no case, but wasn't built blind to any. Growth counted, self-limited or not, at any temperature that the paper tried, unless one foreign solid stayed favoured. The figures are rev-vdW-DF2's. Its new cases are too few for a pass. Of 6 processes that grew the metal, it grew it in 3, but all of those are just old cases with one more dose. In 6 that grew an oxide or a nitride, it grew no metal, but nothing else either. For 7 precursors, its temperatures of decomposition were a mean 219 K from the published ones (42% of the absolute temperature; +162 K with its sign), or 120 K (23%; +40 K) if their carbon can become graphite, against 85 K for guessing their median. Many of the published ones are only upper bounds, and one is disputed. On the old cases, which are no test of the changes, it grew the metal in 19 of the 24 that did (RPBE in 4, and rev-vdW-DF2 in 2 if every adsorbate crowds every other), and wrongly in 3 of the 11 that didn't. It was off by 78 K (16%; +58 K) in 18 lowest reported temperatures of growth, against 47 K for guessing, and by 267 K (50%; +255 K) in 8 of decomposition, or 126 K (24%; +37 K) with graphite, against 86 K. Temperatures outside 50 to 650 °C count as those ends, and without graphite 9 of the 15 precursors didn't decompose below 650 °C. Most of the processes that grew the metal burn the ligands of Ru, Rh or Ir, and none confirms the model's growth from a chloride, or of a silicide or an aluminide. The model also missed our pass mark on published processes for Co, Cu, Ni, Pt, W and four nitrides, with no silicide or aluminide among them. They were listed beforehand, but the model was then changed after runs on closely related cycles, and a few weren't calculated. In rev-vdW-DF2 it grew the metal in 13 of 15 that did (7 if every adsorbate crowds every other, and 4 in RPBE), though two of those were only a Cu precursor's own decomposition. The count stayed at 13 until more of nitrogen's steps were added, which made it 14, but that came after these results had been seen, so the gain is no test. It grew the metal in just 2 of 12 more that had been set aside as poorer tests. It grew a conducting nitride in 2 of 10 that did, and only from 450 °C. Of 28 that gave an oxide, another nitride or nothing, it wrongly grew the conductor in 11 (4 with that crowding), and nothing in 14. With O₂ or O₃ as the only co-reactant, all 12 processes of Co, Cu, Ni and W really gave oxides, but it gave the metal in 7. It was off by a mean 122 K (23% of the absolute temperature; +89 K with its sign) in 11 lowest reported temperatures of growth, most of all on the nitrides, against 79 K for guessing their median. In 11 temperatures of decomposition, many only bounds and none on Cu or Ni, it was off by 264 K (51%; +264 K), or 135 K (26%; +84 K) with graphite, against 66 K. Those figures count as 650 °C the 2 that didn't grow below that, and the 7 that didn't decompose (1 with graphite)."], "members": [{"member": "Ir(100)", "note": "None up to 923 K in RPBE. With shared crowding, none. At 375 °C, in most or all of the last cycles, rev-vdW-DF2 favours solid C after Ir(cod)Cp, by 0.92 eV an atom. The model keeps such atoms on top, for another dose to remove, so a real film may be less pure, or that solid. The precursor's carbon has no sink in the model's main runs, so any that stays shuts the face, and limits the growth by assumption. A lack of deposition by the precursor alone, or a window's upper end, is therefore no sign that it's stable. In the other limit, if its carbon can also become graphite with no barrier, which may be too easy, the precursor alone first goes on depositing at 300 °C in rev-vdW-DF2. Only bare C atoms and chains become graphite, so any other fragments can jam the face, and delay that by over 100 K. At 325 to 375 °C in rev-vdW-DF2; 350 °C in optB88-vdW the cycles don't settle, but swing, and their mean is given. Such swings need the model's uniform layer, and may not be real.", "rev-vdW-DF2": 623.0, "r²SCAN+rVV10": 673.0, "optB88-vdW": 623.0}, {"member": "Ir(111)", "note": "None up to 923 K in RPBE. With shared crowding, 798 K. The cycles already deposit from 748 K in optB88-vdW (solid C), and only the favouring of that solid keeps this from counting. How much of it would form wasn't calculated. At 450 °C rev-vdW-DF2 favours solid C after Ir(cod)Cp, by 1.16 eV an atom. The model keeps such atoms on top, for another dose to remove, so a real film may be less pure, or that solid. The precursor's carbon has no sink in the model's main runs, so any that stays shuts the face, and limits the growth by assumption. A lack of deposition by the precursor alone, or a window's upper end, is therefore no sign that it's stable. In the other limit, if its carbon can also become graphite with no barrier, which may be too easy, the precursor alone first goes on depositing at 450 °C in rev-vdW-DF2. Only bare C atoms and chains become graphite, so any other fragments can jam the face, and delay that by over 100 K. At 500 °C in r²SCAN+rVV10 the cycles don't settle, but swing, and their mean is given. Such swings need the model's uniform layer, and may not be real.", "rev-vdW-DF2": 723.0, "r²SCAN+rVV10": 773.0, "optB88-vdW": 773.0}, {"member": "Ir(211)", "note": "With shared crowding, 698 K. The cycles already deposit from 698 K in r²SCAN+rVV10 (solid C) and 698 K in optB88-vdW (solid C), and only the favouring of that solid keeps this from counting. How much of it would form wasn't calculated. At 375 °C rev-vdW-DF2 favours solid C after Ir(cod)Cp, by 1.40 eV an atom. The model keeps such atoms on top, for another dose to remove, so a real film may be less pure, or that solid. In the model all sites are alike, and each fragment and top has the best place that was found, so on this face every site can act as the step's edge, and the terraces have no paths of their own. As the precursor lands, a ligand already lets go of much of its hold on the metal, so its binding includes that, and its first barriers aren't those of the whole molecule. Whether a search finds such a form is partly chance, and can make similar precursors' binding differ by over 2 eV. The precursor's carbon has no sink in the model's main runs, so any that stays shuts the face, and limits the growth by assumption. A lack of deposition by the precursor alone, or a window's upper end, is therefore no sign that it's stable. In the other limit, if its carbon can also become graphite with no barrier, which may be too easy, the precursor alone first goes on depositing at 400 °C in rev-vdW-DF2. Only bare C atoms and chains become graphite, so any other fragments can jam the face, and delay that by over 100 K. At 400 and 450 °C in r²SCAN+rVV10; 375 to 400 and 450 °C in optB88-vdW; 275 °C in RPBE the cycles don't settle, but swing, and their mean is given. Such swings need the model's uniform layer, and may not be real.", "rev-vdW-DF2": 623.0, "r²SCAN+rVV10": 723.0, "optB88-vdW": 723.0, "RPBE": 523.0}], "agreement": {"margin": 25.0, "all methods but RPBE": {"on_each_member's_sign": {"agree": 3, "disagree": 0}, "on_each_pair's_order": {"agree": 2, "disagree": 0, "too_close_to_tell": 1}}, "all methods": {"on_each_member's_sign": {"agree": 3, "disagree": 0}, "on_each_pair's_order": {"agree": 2, "disagree": 0, "too_close_to_tell": 1}}, "r²SCAN+rVV10 against rev-vdW-DF2": {"on_each_member's_sign": {"agree": 3, "disagree": 0}, "on_each_pair's_order": {"agree": 2, "disagree": 0, "too_close_to_tell": 1}, "mean_difference": 66.7, "mean_absolute_difference_as_percent_of_the_mean_size": 10.2, "mean_absolute_difference_in_changes_between_members_as_percent_of_their_mean_size": 50.0}, "optB88-vdW against rev-vdW-DF2": {"on_each_member's_sign": {"agree": 3, "disagree": 0}, "on_each_pair's_order": {"agree": 2, "disagree": 0, "too_close_to_tell": 1}, "mean_difference": 50.0, "mean_absolute_difference_as_percent_of_the_mean_size": 7.6, "mean_absolute_difference_in_changes_between_members_as_percent_of_their_mean_size": 100.0}}}, {"quantity": "the lowest temperature at which one dose of the precursor by itself leaves a C atom a nm² in broken ligands, in K", "methods_and_checks": ["Our own mean-field simulations of thermal ALD on one face of the film, every 25 °C from 50 to 650 °C, with rate constants from plane-wave DFT: rev-vdW-DF2's structures and vibrations, and each functional's single points. Doses are 10 Pa of the precursor for 2 s and 100 Pa of each co-reactant for 10 s. optB88-vdW is close kin to rev-vdW-DF2, and RPBE has no dispersion, which can give a molecule a false barrier to landing. The model has only the film's own surface and buries free carbon only where a quantity says so, so it can miss the decomposition that ends a real window. It assumes that by-products never return, so that an uphill cycle can run, that a dose of Si or B limits itself, and that just one layer of a compound film can react in a cycle, and mixes freely. It also assumes that H and a co-reactant's own species don't crowd the precursor's, though in DFT's layers they do. Many windows rest on that, so a note gives rev-vdW-DF2's value with shared crowding where it differs. Each cycle has its own list of steps, whose choice can change a carbon-bearing precursor's growth hundreds of times, and decide whether there is any. A full layer can jam, since a step's products need their whole size in it, which can give a false lack of growth. Growth can be very sensitive to those sizes: making one residue 7% smaller cut one cycle's a hundredfold, and giving fragments that differ only in H their own sizes, in place of one, moved some onsets by over 200 K, in several functionals alike. Growth counts as the film's where it's near its composition, the precursor doesn't go on depositing with its residues, and no one foreign solid stays favoured, with over one atom a nm² of its foreign elements on the face, through all the doses (in unlimited growth, the precursor's) of the last cycle, or of most of the last ones where they swing. One usually is after some dose, so a real film may be impure. Growth doesn't count as self-limited where a longer dose of the precursor, or of a co-reactant with Al or Zn, was found to raise the deposit steeply, to several layers. All four functionals put every checked deposition from a halide, a carbonyl or RuO4 too far uphill, by about half of its enthalpy's mean size, so a lack of growth, or etching, may be false even where they agree. This model missed our pass mark against published processes (70% of each outcome right, and temperatures within 50 K, better than guessing their median and 75% in order). So did an earlier version, whose cases guided its changes. It ran at its own doses, on flat faces, and is fitted to no case, but wasn't built blind to any. Growth counted, self-limited or not, at any temperature that the paper tried, unless one foreign solid stayed favoured. The figures are rev-vdW-DF2's. Its new cases are too few for a pass. Of 6 processes that grew the metal, it grew it in 3, but all of those are just old cases with one more dose. In 6 that grew an oxide or a nitride, it grew no metal, but nothing else either. For 7 precursors, its temperatures of decomposition were a mean 219 K from the published ones (42% of the absolute temperature; +162 K with its sign), or 120 K (23%; +40 K) if their carbon can become graphite, against 85 K for guessing their median. Many of the published ones are only upper bounds, and one is disputed. On the old cases, which are no test of the changes, it grew the metal in 19 of the 24 that did (RPBE in 4, and rev-vdW-DF2 in 2 if every adsorbate crowds every other), and wrongly in 3 of the 11 that didn't. It was off by 78 K (16%; +58 K) in 18 lowest reported temperatures of growth, against 47 K for guessing, and by 267 K (50%; +255 K) in 8 of decomposition, or 126 K (24%; +37 K) with graphite, against 86 K. Temperatures outside 50 to 650 °C count as those ends, and without graphite 9 of the 15 precursors didn't decompose below 650 °C. Most of the processes that grew the metal burn the ligands of Ru, Rh or Ir, and none confirms the model's growth from a chloride, or of a silicide or an aluminide. The model also missed our pass mark on published processes for Co, Cu, Ni, Pt, W and four nitrides, with no silicide or aluminide among them. They were listed beforehand, but the model was then changed after runs on closely related cycles, and a few weren't calculated. In rev-vdW-DF2 it grew the metal in 13 of 15 that did (7 if every adsorbate crowds every other, and 4 in RPBE), though two of those were only a Cu precursor's own decomposition. The count stayed at 13 until more of nitrogen's steps were added, which made it 14, but that came after these results had been seen, so the gain is no test. It grew the metal in just 2 of 12 more that had been set aside as poorer tests. It grew a conducting nitride in 2 of 10 that did, and only from 450 °C. Of 28 that gave an oxide, another nitride or nothing, it wrongly grew the conductor in 11 (4 with that crowding), and nothing in 14. With O₂ or O₃ as the only co-reactant, all 12 processes of Co, Cu, Ni and W really gave oxides, but it gave the metal in 7. It was off by a mean 122 K (23% of the absolute temperature; +89 K with its sign) in 11 lowest reported temperatures of growth, most of all on the nitrides, against 79 K for guessing their median. In 11 temperatures of decomposition, many only bounds and none on Cu or Ni, it was off by 264 K (51%; +264 K), or 135 K (26%; +84 K) with graphite, against 66 K. Those figures count as 650 °C the 2 that didn't grow below that, and the 7 that didn't decompose (1 with graphite)."], "members": [{"member": "Ir(100)", "note": "Perhaps lower in rev-vdW-DF2, r²SCAN+rVV10 and optB88-vdW. The precursor's carbon has no sink in the model's main runs, so any that stays shuts the face, and limits the growth by assumption. A lack of deposition by the precursor alone, or a window's upper end, is therefore no sign that it's stable. In the other limit, if its carbon can also become graphite with no barrier, which may be too easy, the precursor alone first goes on depositing at 300 °C in rev-vdW-DF2. Only bare C atoms and chains become graphite, so any other fragments can jam the face, and delay that by over 100 K.", "rev-vdW-DF2": 323.0, "r²SCAN+rVV10": 323.0, "optB88-vdW": 323.0, "RPBE": 773.0}, {"member": "Ir(111)", "note": "None up to 923 K in RPBE. Perhaps lower in rev-vdW-DF2, r²SCAN+rVV10 and optB88-vdW. The precursor's carbon has no sink in the model's main runs, so any that stays shuts the face, and limits the growth by assumption. A lack of deposition by the precursor alone, or a window's upper end, is therefore no sign that it's stable. In the other limit, if its carbon can also become graphite with no barrier, which may be too easy, the precursor alone first goes on depositing at 450 °C in rev-vdW-DF2. Only bare C atoms and chains become graphite, so any other fragments can jam the face, and delay that by over 100 K.", "rev-vdW-DF2": 323.0, "r²SCAN+rVV10": 323.0, "optB88-vdW": 323.0}, {"member": "Ir(211)", "note": "Perhaps lower in rev-vdW-DF2, r²SCAN+rVV10, optB88-vdW and RPBE. In the model all sites are alike, and each fragment and top has the best place that was found, so on this face every site can act as the step's edge, and the terraces have no paths of their own. As the precursor lands, a ligand already lets go of much of its hold on the metal, so its binding includes that, and its first barriers aren't those of the whole molecule. Whether a search finds such a form is partly chance, and can make similar precursors' binding differ by over 2 eV. The precursor's carbon has no sink in the model's main runs, so any that stays shuts the face, and limits the growth by assumption. A lack of deposition by the precursor alone, or a window's upper end, is therefore no sign that it's stable. In the other limit, if its carbon can also become graphite with no barrier, which may be too easy, the precursor alone first goes on depositing at 400 °C in rev-vdW-DF2. Only bare C atoms and chains become graphite, so any other fragments can jam the face, and delay that by over 100 K.", "rev-vdW-DF2": 323.0, "r²SCAN+rVV10": 323.0, "optB88-vdW": 323.0, "RPBE": 323.0}], "agreement": {"margin": 25.0, "all methods but RPBE": {"on_each_member's_sign": {"agree": 3, "disagree": 0}, "on_each_pair's_order": {"agree": 0, "disagree": 0, "too_close_to_tell": 3}}, "all methods": {"on_each_member's_sign": {"agree": 3, "disagree": 0}, "on_each_pair's_order": {"agree": 0, "disagree": 0, "too_close_to_tell": 3}}, "r²SCAN+rVV10 against rev-vdW-DF2": {"on_each_member's_sign": {"agree": 3, "disagree": 0}, "on_each_pair's_order": {"agree": 0, "disagree": 0, "too_close_to_tell": 3}, "mean_difference": 0.0, "mean_absolute_difference_as_percent_of_the_mean_size": 0.0, "mean_absolute_difference_in_changes_between_members_as_percent_of_their_mean_size": null}, "optB88-vdW against rev-vdW-DF2": {"on_each_member's_sign": {"agree": 3, "disagree": 0}, "on_each_pair's_order": {"agree": 0, "disagree": 0, "too_close_to_tell": 3}, "mean_difference": 0.0, "mean_absolute_difference_as_percent_of_the_mean_size": 0.0, "mean_absolute_difference_in_changes_between_members_as_percent_of_their_mean_size": null}, "RPBE against rev-vdW-DF2": {"on_each_member's_sign": {"agree": 2, "disagree": 0}, "on_each_pair's_order": {"agree": 0, "disagree": 0, "too_close_to_tell": 1}, "mean_difference": 225.0, "mean_absolute_difference_as_percent_of_the_mean_size": 69.7, "mean_absolute_difference_in_changes_between_members_as_percent_of_their_mean_size": null}}}, {"quantity": "the lowest temperature at which the precursor by itself goes on depositing if its carbon can also become graphite with no barrier, in K", "methods_and_checks": ["Our own mean-field simulations of thermal ALD on one face of the film, every 25 °C from 50 to 650 °C, with rate constants from plane-wave DFT: rev-vdW-DF2's structures and vibrations, and each functional's single points. Doses are 10 Pa of the precursor for 2 s and 100 Pa of each co-reactant for 10 s. optB88-vdW is close kin to rev-vdW-DF2, and RPBE has no dispersion, which can give a molecule a false barrier to landing. The model has only the film's own surface and buries free carbon only where a quantity says so, so it can miss the decomposition that ends a real window. It assumes that by-products never return, so that an uphill cycle can run, that a dose of Si or B limits itself, and that just one layer of a compound film can react in a cycle, and mixes freely. It also assumes that H and a co-reactant's own species don't crowd the precursor's, though in DFT's layers they do. Many windows rest on that, so a note gives rev-vdW-DF2's value with shared crowding where it differs. Each cycle has its own list of steps, whose choice can change a carbon-bearing precursor's growth hundreds of times, and decide whether there is any. A full layer can jam, since a step's products need their whole size in it, which can give a false lack of growth. Growth can be very sensitive to those sizes: making one residue 7% smaller cut one cycle's a hundredfold, and giving fragments that differ only in H their own sizes, in place of one, moved some onsets by over 200 K, in several functionals alike. Growth counts as the film's where it's near its composition, the precursor doesn't go on depositing with its residues, and no one foreign solid stays favoured, with over one atom a nm² of its foreign elements on the face, through all the doses (in unlimited growth, the precursor's) of the last cycle, or of most of the last ones where they swing. One usually is after some dose, so a real film may be impure. Growth doesn't count as self-limited where a longer dose of the precursor, or of a co-reactant with Al or Zn, was found to raise the deposit steeply, to several layers. All four functionals put every checked deposition from a halide, a carbonyl or RuO4 too far uphill, by about half of its enthalpy's mean size, so a lack of growth, or etching, may be false even where they agree. This model missed our pass mark against published processes (70% of each outcome right, and temperatures within 50 K, better than guessing their median and 75% in order). So did an earlier version, whose cases guided its changes. It ran at its own doses, on flat faces, and is fitted to no case, but wasn't built blind to any. Growth counted, self-limited or not, at any temperature that the paper tried, unless one foreign solid stayed favoured. The figures are rev-vdW-DF2's. Its new cases are too few for a pass. Of 6 processes that grew the metal, it grew it in 3, but all of those are just old cases with one more dose. In 6 that grew an oxide or a nitride, it grew no metal, but nothing else either. For 7 precursors, its temperatures of decomposition were a mean 219 K from the published ones (42% of the absolute temperature; +162 K with its sign), or 120 K (23%; +40 K) if their carbon can become graphite, against 85 K for guessing their median. Many of the published ones are only upper bounds, and one is disputed. On the old cases, which are no test of the changes, it grew the metal in 19 of the 24 that did (RPBE in 4, and rev-vdW-DF2 in 2 if every adsorbate crowds every other), and wrongly in 3 of the 11 that didn't. It was off by 78 K (16%; +58 K) in 18 lowest reported temperatures of growth, against 47 K for guessing, and by 267 K (50%; +255 K) in 8 of decomposition, or 126 K (24%; +37 K) with graphite, against 86 K. Temperatures outside 50 to 650 °C count as those ends, and without graphite 9 of the 15 precursors didn't decompose below 650 °C. Most of the processes that grew the metal burn the ligands of Ru, Rh or Ir, and none confirms the model's growth from a chloride, or of a silicide or an aluminide. The model also missed our pass mark on published processes for Co, Cu, Ni, Pt, W and four nitrides, with no silicide or aluminide among them. They were listed beforehand, but the model was then changed after runs on closely related cycles, and a few weren't calculated. In rev-vdW-DF2 it grew the metal in 13 of 15 that did (7 if every adsorbate crowds every other, and 4 in RPBE), though two of those were only a Cu precursor's own decomposition. The count stayed at 13 until more of nitrogen's steps were added, which made it 14, but that came after these results had been seen, so the gain is no test. It grew the metal in just 2 of 12 more that had been set aside as poorer tests. It grew a conducting nitride in 2 of 10 that did, and only from 450 °C. Of 28 that gave an oxide, another nitride or nothing, it wrongly grew the conductor in 11 (4 with that crowding), and nothing in 14. With O₂ or O₃ as the only co-reactant, all 12 processes of Co, Cu, Ni and W really gave oxides, but it gave the metal in 7. It was off by a mean 122 K (23% of the absolute temperature; +89 K with its sign) in 11 lowest reported temperatures of growth, most of all on the nitrides, against 79 K for guessing their median. In 11 temperatures of decomposition, many only bounds and none on Cu or Ni, it was off by 264 K (51%; +264 K), or 135 K (26%; +84 K) with graphite, against 66 K. Those figures count as 650 °C the 2 that didn't grow below that, and the 7 that didn't decompose (1 with graphite)."], "members": [{"member": "Ir(100)", "note": "No temperature can be given in RPBE. The precursor's carbon has no sink in the model's main runs, so any that stays shuts the face, and limits the growth by assumption. A lack of deposition by the precursor alone, or a window's upper end, is therefore no sign that it's stable. In the other limit, if its carbon can also become graphite with no barrier, which may be too easy, the precursor alone first goes on depositing at 300 °C in rev-vdW-DF2. Only bare C atoms and chains become graphite, so any other fragments can jam the face, and delay that by over 100 K.", "rev-vdW-DF2": 573.0, "r²SCAN+rVV10": 573.0, "optB88-vdW": 598.0}, {"member": "Ir(111)", "note": "No temperature can be given in RPBE. With shared crowding, 698 K. The precursor's carbon has no sink in the model's main runs, so any that stays shuts the face, and limits the growth by assumption. A lack of deposition by the precursor alone, or a window's upper end, is therefore no sign that it's stable. In the other limit, if its carbon can also become graphite with no barrier, which may be too easy, the precursor alone first goes on depositing at 450 °C in rev-vdW-DF2. Only bare C atoms and chains become graphite, so any other fragments can jam the face, and delay that by over 100 K.", "rev-vdW-DF2": 723.0, "r²SCAN+rVV10": 773.0, "optB88-vdW": 748.0}, {"member": "Ir(211)", "note": "With shared crowding, 648 K. In the model all sites are alike, and each fragment and top has the best place that was found, so on this face every site can act as the step's edge, and the terraces have no paths of their own. As the precursor lands, a ligand already lets go of much of its hold on the metal, so its binding includes that, and its first barriers aren't those of the whole molecule. Whether a search finds such a form is partly chance, and can make similar precursors' binding differ by over 2 eV. The precursor's carbon has no sink in the model's main runs, so any that stays shuts the face, and limits the growth by assumption. A lack of deposition by the precursor alone, or a window's upper end, is therefore no sign that it's stable. In the other limit, if its carbon can also become graphite with no barrier, which may be too easy, the precursor alone first goes on depositing at 400 °C in rev-vdW-DF2. Only bare C atoms and chains become graphite, so any other fragments can jam the face, and delay that by over 100 K.", "rev-vdW-DF2": 673.0, "r²SCAN+rVV10": 673.0, "optB88-vdW": 673.0, "RPBE": 573.0}], "agreement": {"margin": 25.0, "all methods but RPBE": {"on_each_member's_sign": {"agree": 3, "disagree": 0}, "on_each_pair's_order": {"agree": 3, "disagree": 0}}, "all methods": {"on_each_member's_sign": {"agree": 3, "disagree": 0}, "on_each_pair's_order": {"agree": 3, "disagree": 0}}, "r²SCAN+rVV10 against rev-vdW-DF2": {"on_each_member's_sign": {"agree": 3, "disagree": 0}, "on_each_pair's_order": {"agree": 3, "disagree": 0}, "mean_difference": 16.7, "mean_absolute_difference_as_percent_of_the_mean_size": 2.5, "mean_absolute_difference_in_changes_between_members_as_percent_of_their_mean_size": 33.3}, "optB88-vdW against rev-vdW-DF2": {"on_each_member's_sign": {"agree": 3, "disagree": 0}, "on_each_pair's_order": {"agree": 3, "disagree": 0}, "mean_difference": 16.7, "mean_absolute_difference_as_percent_of_the_mean_size": 2.5, "mean_absolute_difference_in_changes_between_members_as_percent_of_their_mean_size": 16.7}}}, {"quantity": "the width of the film's window of self-limited growth up to 400 °C, in K (25 for each temperature in it)", "methods_and_checks": ["Our own mean-field simulations of thermal ALD on one face of the film, every 25 °C from 50 to 650 °C, with rate constants from plane-wave DFT: rev-vdW-DF2's structures and vibrations, and each functional's single points. Doses are 10 Pa of the precursor for 2 s and 100 Pa of each co-reactant for 10 s. optB88-vdW is close kin to rev-vdW-DF2, and RPBE has no dispersion, which can give a molecule a false barrier to landing. The model has only the film's own surface and buries free carbon only where a quantity says so, so it can miss the decomposition that ends a real window. It assumes that by-products never return, so that an uphill cycle can run, that a dose of Si or B limits itself, and that just one layer of a compound film can react in a cycle, and mixes freely. It also assumes that H and a co-reactant's own species don't crowd the precursor's, though in DFT's layers they do. Many windows rest on that, so a note gives rev-vdW-DF2's value with shared crowding where it differs. Each cycle has its own list of steps, whose choice can change a carbon-bearing precursor's growth hundreds of times, and decide whether there is any. A full layer can jam, since a step's products need their whole size in it, which can give a false lack of growth. Growth can be very sensitive to those sizes: making one residue 7% smaller cut one cycle's a hundredfold, and giving fragments that differ only in H their own sizes, in place of one, moved some onsets by over 200 K, in several functionals alike. Growth counts as the film's where it's near its composition, the precursor doesn't go on depositing with its residues, and no one foreign solid stays favoured, with over one atom a nm² of its foreign elements on the face, through all the doses (in unlimited growth, the precursor's) of the last cycle, or of most of the last ones where they swing. One usually is after some dose, so a real film may be impure. Growth doesn't count as self-limited where a longer dose of the precursor, or of a co-reactant with Al or Zn, was found to raise the deposit steeply, to several layers. All four functionals put every checked deposition from a halide, a carbonyl or RuO4 too far uphill, by about half of its enthalpy's mean size, so a lack of growth, or etching, may be false even where they agree. This model missed our pass mark against published processes (70% of each outcome right, and temperatures within 50 K, better than guessing their median and 75% in order). So did an earlier version, whose cases guided its changes. It ran at its own doses, on flat faces, and is fitted to no case, but wasn't built blind to any. Growth counted, self-limited or not, at any temperature that the paper tried, unless one foreign solid stayed favoured. The figures are rev-vdW-DF2's. Its new cases are too few for a pass. Of 6 processes that grew the metal, it grew it in 3, but all of those are just old cases with one more dose. In 6 that grew an oxide or a nitride, it grew no metal, but nothing else either. For 7 precursors, its temperatures of decomposition were a mean 219 K from the published ones (42% of the absolute temperature; +162 K with its sign), or 120 K (23%; +40 K) if their carbon can become graphite, against 85 K for guessing their median. Many of the published ones are only upper bounds, and one is disputed. On the old cases, which are no test of the changes, it grew the metal in 19 of the 24 that did (RPBE in 4, and rev-vdW-DF2 in 2 if every adsorbate crowds every other), and wrongly in 3 of the 11 that didn't. It was off by 78 K (16%; +58 K) in 18 lowest reported temperatures of growth, against 47 K for guessing, and by 267 K (50%; +255 K) in 8 of decomposition, or 126 K (24%; +37 K) with graphite, against 86 K. Temperatures outside 50 to 650 °C count as those ends, and without graphite 9 of the 15 precursors didn't decompose below 650 °C. Most of the processes that grew the metal burn the ligands of Ru, Rh or Ir, and none confirms the model's growth from a chloride, or of a silicide or an aluminide. The model also missed our pass mark on published processes for Co, Cu, Ni, Pt, W and four nitrides, with no silicide or aluminide among them. They were listed beforehand, but the model was then changed after runs on closely related cycles, and a few weren't calculated. In rev-vdW-DF2 it grew the metal in 13 of 15 that did (7 if every adsorbate crowds every other, and 4 in RPBE), though two of those were only a Cu precursor's own decomposition. The count stayed at 13 until more of nitrogen's steps were added, which made it 14, but that came after these results had been seen, so the gain is no test. It grew the metal in just 2 of 12 more that had been set aside as poorer tests. It grew a conducting nitride in 2 of 10 that did, and only from 450 °C. Of 28 that gave an oxide, another nitride or nothing, it wrongly grew the conductor in 11 (4 with that crowding), and nothing in 14. With O₂ or O₃ as the only co-reactant, all 12 processes of Co, Cu, Ni and W really gave oxides, but it gave the metal in 7. It was off by a mean 122 K (23% of the absolute temperature; +89 K with its sign) in 11 lowest reported temperatures of growth, most of all on the nitrides, against 79 K for guessing their median. In 11 temperatures of decomposition, many only bounds and none on Cu or Ni, it was off by 264 K (51%; +264 K), or 135 K (26%; +84 K) with graphite, against 66 K. Those figures count as 650 °C the 2 that didn't grow below that, and the 7 that didn't decompose (1 with graphite)."], "members": [{"member": "Ir(100)", "note": "With shared crowding, 0 K. The precursor's own deposition leaves 0 K of rev-vdW-DF2's window if its carbon can also become graphite with no barrier. At 375 °C, in most or all of the last cycles, rev-vdW-DF2 favours solid C after Ir(cod)Cp, by 0.92 eV an atom. The model keeps such atoms on top, for another dose to remove, so a real film may be less pure, or that solid. The precursor's carbon has no sink in the model's main runs, so any that stays shuts the face, and limits the growth by assumption. A lack of deposition by the precursor alone, or a window's upper end, is therefore no sign that it's stable. In the other limit, if its carbon can also become graphite with no barrier, which may be too easy, the precursor alone first goes on depositing at 300 °C in rev-vdW-DF2. Only bare C atoms and chains become graphite, so any other fragments can jam the face, and delay that by over 100 K. At 325 to 375 °C in rev-vdW-DF2; 350 °C in optB88-vdW the cycles don't settle, but swing, and their mean is given. Such swings need the model's uniform layer, and may not be real.", "rev-vdW-DF2": 75.0, "r²SCAN+rVV10": 25.0, "optB88-vdW": 75.0, "RPBE": 0.0}, {"member": "Ir(111)", "note": "The precursor's carbon has no sink in the model's main runs, so any that stays shuts the face, and limits the growth by assumption. A lack of deposition by the precursor alone, or a window's upper end, is therefore no sign that it's stable. In the other limit, if its carbon can also become graphite with no barrier, which may be too easy, the precursor alone first goes on depositing at 450 °C in rev-vdW-DF2. Only bare C atoms and chains become graphite, so any other fragments can jam the face, and delay that by over 100 K. At 500 °C in r²SCAN+rVV10 the cycles don't settle, but swing, and their mean is given. Such swings need the model's uniform layer, and may not be real.", "rev-vdW-DF2": 0.0, "r²SCAN+rVV10": 0.0, "optB88-vdW": 0.0, "RPBE": 0.0}, {"member": "Ir(211)", "note": "With shared crowding, 0 K. The precursor's own deposition leaves 50 K of rev-vdW-DF2's window if its carbon can also become graphite with no barrier. At 375 °C rev-vdW-DF2 favours solid C after Ir(cod)Cp, by 1.40 eV an atom. The model keeps such atoms on top, for another dose to remove, so a real film may be less pure, or that solid. In the model all sites are alike, and each fragment and top has the best place that was found, so on this face every site can act as the step's edge, and the terraces have no paths of their own. As the precursor lands, a ligand already lets go of much of its hold on the metal, so its binding includes that, and its first barriers aren't those of the whole molecule. Whether a search finds such a form is partly chance, and can make similar precursors' binding differ by over 2 eV. The precursor's carbon has no sink in the model's main runs, so any that stays shuts the face, and limits the growth by assumption. A lack of deposition by the precursor alone, or a window's upper end, is therefore no sign that it's stable. In the other limit, if its carbon can also become graphite with no barrier, which may be too easy, the precursor alone first goes on depositing at 400 °C in rev-vdW-DF2. Only bare C atoms and chains become graphite, so any other fragments can jam the face, and delay that by over 100 K. At 400 and 450 °C in r²SCAN+rVV10; 375 to 400 and 450 °C in optB88-vdW; 275 °C in RPBE the cycles don't settle, but swing, and their mean is given. Such swings need the model's uniform layer, and may not be real.", "rev-vdW-DF2": 75.0, "r²SCAN+rVV10": 0.0, "optB88-vdW": 0.0, "RPBE": 175.0}], "agreement": {"margin": 25.0, "all methods but RPBE": {"on_each_member's_sign": {"agree": 0, "disagree": 0, "too_close_to_tell": 3}, "on_each_pair's_order": {"agree": 0, "disagree": 0, "too_close_to_tell": 3}}, "all methods": {"on_each_member's_sign": {"agree": 0, "disagree": 0, "too_close_to_tell": 3}, "on_each_pair's_order": {"agree": 0, "disagree": 1, "too_close_to_tell": 2}}, "r²SCAN+rVV10 against rev-vdW-DF2": {"on_each_member's_sign": {"agree": 0, "disagree": 0, "too_close_to_tell": 3}, "on_each_pair's_order": {"agree": 0, "disagree": 0, "too_close_to_tell": 3}, "mean_difference": -41.7, "mean_absolute_difference_as_percent_of_the_mean_size": 83.3, "mean_absolute_difference_in_changes_between_members_as_percent_of_their_mean_size": 100.0}, "optB88-vdW against rev-vdW-DF2": {"on_each_member's_sign": {"agree": 1, "disagree": 0, "too_close_to_tell": 2}, "on_each_pair's_order": {"agree": 1, "disagree": 0, "too_close_to_tell": 2}, "mean_difference": -25.0, "mean_absolute_difference_as_percent_of_the_mean_size": 50.0, "mean_absolute_difference_in_changes_between_members_as_percent_of_their_mean_size": 100.0}, "RPBE against rev-vdW-DF2": {"on_each_member's_sign": {"agree": 1, "disagree": 0, "too_close_to_tell": 2}, "on_each_pair's_order": {"agree": 1, "disagree": 0, "too_close_to_tell": 2}, "mean_difference": 8.33, "mean_absolute_difference_as_percent_of_the_mean_size": 116.7, "mean_absolute_difference_in_changes_between_members_as_percent_of_their_mean_size": 233.3}}}]}